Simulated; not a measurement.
{"material": "P6₃/mmc MoS₂(0001) on Fm-3m PbS(111)", "family": "junctions of semiconductors and insulators", "design": {"substrate": "PbS", "film": "MoS2", "fit": 1}, "method": "One abrupt interface between two stoichiometric slabs in vacuum, at 0 K, with the film strained to the substrate. Indices are on the axes of each space group's standard setting. Each crystal was relaxed beforehand in r²SCAN+rVV10 in VASP. The learned potential PET-MAD ranked its faces and endings, and with D3 chose the arrangement, and but for magnetic metals and some other magnets set the film's thinning and inner displacements and each slab's far face, which DFT holds as they are. r²SCAN+rVV10 in our DFT code (PAW, 480 eV, dipole correction) relaxed up to 6 Å on each side of the interface, and the same atoms of each slab alone, for up to three pairs of endings. The values are those of the pair with the highest work of separation less the cost of its two cuts, which is the potential's less what the bare slabs gain in DFT. Band edges are those of the unstrained bulk crystals in HSE06, plus any spin–orbit shift, lined up by the atoms' potentials in each slab's middle, and followed to the interface along any field there. The spin–orbit shifts of PbS are HSE06's own, on that build. They're how far the whole zone's edges move, against the mean potential, when the coupling is turned on. The spin–orbit shifts of MoS₂ are from r²SCAN in VASP.", "check_against_measurements": {"summary": "The valence offsets were compared with published measurements on 103 pairs, whatever face was measured, and the conduction offsets on 40, many of them derived from measured gaps. They were 0.91 and 0.93 eV off (root mean square). Half of the valence offsets were within 0.38 eV, but 19 missed by over 1 eV, and the worst by 3.9 eV. Sorted afterwards, those with a face that is said to be made neutral by a partly filled plane, or with a warning of a field, did no better than predicting no change, and those with a gap of over 6 eV were about 1.2 eV off. The work and the dipole are unchecked. About a fifth of the library was added after this comparison: most of its magnets, ordered alloys and semimetals, every crystal of over 24 atoms, and those with Pr, Nd or a noble gas.", "properties": {"valence offset": {"bar": "missed, with a mean error in a change of 0.92 eV, against a bar of 0.35 and 1.76 for predicting no change", "least_change_taken_as_resolved": "0.95 eV"}, "conduction offset": {"bar": "missed, with a mean error in a change of 0.70 eV, against a bar of 0.35 and 1.42 for predicting no change", "least_change_taken_as_resolved": "0.95 eV"}}}, "known_limit": "Our DFT code often warns that a k-mesh, which is shifted off Γ, lacks the crystal's symmetry. For 107 bulk crystals with that warning, the HSE06 gaps were within 0.1 eV of VASP's. Its effect on the slabs is untested.", "warnings": ["Nothing tests how far the two crystals would react in time, or whether this interface could be grown. Other faces, endings or oxygen contents can give very different values."], "caution": "Some of these results are doubtful; see the notes after them.", "substrate": {"formula": "PbS", "space_group": "Fm-3m", "lattice_lengths_A": [5.944, 5.944, 5.944], "face": "(111)", "cells_in_the_ending": 2, "outer_planes_before_relaxing": "Pb, S₂ at 1.7 Å", "on_the_relaxed_bare_face": "each element's outermost atom lies at a depth of 0.0 Å for Pb and 1.3 Å for S", "hse06_gap_eV": 0.3, "r2scan_rvv10_gap_without_spin_orbit_coupling_eV": 0.59, "spin_orbit_coupling_included": true, "bare_ionisation_energy_eV": 4.01, "bare_electron_affinity_eV": 3.71}, "film": {"formula": "MoS2", "space_group": "P6_3/mmc", "lattice_lengths_A": [3.175, 3.175, 12.402], "face": "(0001)", "cells_in_the_ending": 1, "outer_planes_before_relaxing": "S, Mo at 1.6 Å", "on_the_relaxed_bare_face": "each element's outermost atom lies at a depth of 0.0 Å for S and 1.6 Å for Mo", "note": "The lattice lengths are the unstrained crystal's, and the bare levels the strained film's.", "hse06_gap_eV": 1.45, "r2scan_rvv10_gap_without_spin_orbit_coupling_eV": 1.01, "spin_orbit_coupling_included": true, "bare_ionisation_energy_eV": 5.74, "bare_electron_affinity_eV": 4.29}, "fit": "7 cells of MoS₂(0001) on 4 of PbS(111), with [41-50] along [01-1], in 61.2 Å² and 140 atoms; the film is strained by +0.1% and +0.1% in the plane and +0.5% along its normal", "values": {"valence_offset_eV": -1.18, "conduction_offset_eV": -0.03, "work_of_separation_J_per_m2": 0.26, "shortest_distance_across_A": 3.29, "interface_dipole_eV": 0.55, "alignment": "between types I and II, as the two conduction edges are nearly level"}, "standard_errors": {"valence_offset_eV": 0.2, "conduction_offset_eV": 0.2, "interface_dipole_eV": 0.2}, "definitions": {"valence_offset_eV": "The film's valence edge less the substrate's.", "conduction_offset_eV": "The film's conduction edge less the substrate's.", "work_of_separation_J_per_m2": "The energy to part the interface into two relaxed slabs, with the film still strained.", "shortest_distance_across_A": "The shortest distance between an atom of the substrate and one of the film.", "interface_dipole_eV": "How far joining raises the film's levels against the substrate's, from where a common vacuum level puts them.", "standard_errors": "Rough allowances for tied endings, a field in a slab, charge in r²SCAN's bands or a semimetal's gap on the k-mesh. They aren't statistical, and leave out the method's own error."}, "search": ["the learned potential PET-MAD, with D3's dispersion, relaxed 32 placings, and has a work of separation of 0.35 J/m² for this one", "PbS(111) is made neutral by a partly filled outer plane, and ends, before relaxing and in 2 cells of its face, in Pb, S₂ at 1.7 Å", "MoS₂ ends, before relaxing and in one cell of its face, in S, Mo at 1.6 Å"], "other_endings": [], "bonding": "shortest distance across 3.29 Å (S–Pb, the film's atom first); contacts within 1.17 times their covalent radii and 0.7 Å of both atoms' shortest: none", "structure": {"cell_A": [[4.203, 7.28, 0.0], [-8.407, 0.0, 0.0], [0.0, 0.0, 61.44]], "symbols": "Pb S S Pb Pb S S Pb Pb S S Pb Pb S S Pb Pb S S Pb Pb S S Pb Pb S S Pb Pb S S Pb Pb S S Pb Pb S S Pb Pb S S Pb Pb S S Pb Pb S S Pb Pb S S Pb S Mo S S Mo S S Mo S S Mo S S Mo S S Mo S S Mo S S Mo S S Mo S S Mo S S Mo S S Mo S S Mo S S Mo S S Mo S S Mo S S Mo S S Mo S S Mo S S Mo S S Mo S S Mo S S Mo S S Mo S S Mo S S Mo S S Mo S S Mo S", "substrate_atoms": 56, "positions_from_the_learned_potential_A": [[-2.1, 6.24, 6.72], [-4.2, 5.03, 8.04], [-2.11, 1.09, 8.24], [-4.21, 0.05, 9.88], [-2.1, 3.64, 9.88], [-2.1, 5.99, 11.64], [-4.2, 2.51, 11.55], [-2.1, 1.21, 13.33], [-4.2, 4.85, 13.33], [-4.2, 0.0, 15.04], [-2.1, 3.64, 15.04], [-4.2, 2.43, 16.76], [-2.1, 6.07, 16.76], [-2.1, 1.21, 18.48], [-4.2, 4.85, 18.48], [-2.1, 3.64, 20.19], [0.0, 0.0, 20.19], [-4.2, 2.43, 21.91], [-2.1, 6.07, 21.91], [-4.2, 4.85, 23.62], [-2.1, 1.21, 23.62], [-2.1, 3.72, 25.26], [-4.21, 7.2, 25.36], [-2.1, 6.1, 27.13], [-4.21, 2.39, 27.05], [-4.17, 4.74, 28.78], [-2.11, 1.27, 28.6], [-2.14, 3.43, 30.18], [2.11, 6.24, 6.72], [0.0, 5.03, 8.04], [-6.31, 1.09, 8.24], [-0.0, 0.05, 9.88], [-6.3, 3.64, 9.88], [2.1, 5.99, 11.64], [0.0, 2.51, 11.55], [-6.3, 1.21, 13.33], [0.0, 4.85, 13.33], [0.0, 0.0, 15.04], [2.1, 3.64, 15.04], [-0.0, 2.43, 16.76], [2.1, 6.07, 16.76], [-6.3, 1.21, 18.48], [0.0, 4.85, 18.48], [2.1, 3.64, 20.19], [-4.2, 0.0, 20.19], [-0.0, 2.43, 21.91], [2.1, 6.07, 21.91], [-0.0, 4.85, 23.62], [-6.3, 1.21, 23.62], [2.1, 3.69, 25.23], [0.01, 7.21, 25.33], [2.1, 6.1, 27.08], [0.0, 2.39, 27.07], [-0.04, 4.71, 28.85], [-6.31, 1.33, 28.67], [-6.29, 3.56, 30.17], [0.01, 1.1, 54.72], [1.21, 2.49, 53.16], [0.01, 1.11, 51.61], [1.21, 2.49, 48.56], [0.01, 1.1, 47.0], [1.21, 2.49, 45.45], [0.01, 1.1, 42.33], [1.21, 2.49, 40.77], [0.01, 1.1, 39.21], [1.22, 2.49, 36.2], [0.01, 1.1, 34.64], [1.2, 2.48, 33.1], [-4.79, 5.27, 54.72], [-3.59, 6.65, 53.16], [-4.79, 5.27, 51.61], [-3.59, 6.65, 48.56], [-4.79, 5.26, 47.0], [-3.59, 6.65, 45.45], [-4.79, 5.26, 42.33], [-3.59, 6.65, 40.77], [-4.79, 5.26, 39.21], [-3.59, 6.65, 36.2], [-4.79, 5.27, 34.64], [-3.59, 6.65, 33.08], [-1.79, 6.31, 54.72], [-4.79, 0.41, 53.16], [-1.79, 6.31, 51.61], [-4.79, 0.41, 48.56], [-1.79, 6.3, 47.0], [-4.79, 0.41, 45.45], [-1.79, 6.3, 42.33], [-4.79, 0.41, 40.77], [-1.79, 6.3, 39.21], [-4.79, 0.42, 36.19], [-1.79, 6.32, 34.64], [-4.79, 0.41, 33.08], [-5.39, 2.14, 54.72], [-4.19, 3.53, 53.16], [-5.39, 2.15, 51.61], [-4.19, 3.53, 48.56], [-5.39, 2.14, 47.0], [-4.19, 3.53, 45.45], [-5.39, 2.14, 42.33], [-4.19, 3.53, 40.77], [-5.39, 2.14, 39.21], [-4.19, 3.54, 36.19], [-5.39, 2.14, 34.64], [-4.19, 3.53, 33.09], [-2.39, 3.18, 54.72], [-1.19, 4.57, 53.16], [-2.39, 3.19, 51.61], [-1.19, 4.57, 48.56], [-2.39, 3.18, 47.0], [-1.19, 4.57, 45.45], [-2.39, 3.18, 42.33], [-1.19, 4.57, 40.77], [-2.39, 3.18, 39.21], [-1.19, 4.58, 36.2], [-2.38, 3.19, 34.64], [-1.17, 4.59, 33.1], [0.61, 4.22, 54.72], [1.82, 5.61, 53.16], [0.61, 4.23, 51.61], [1.81, 5.61, 48.56], [0.61, 4.22, 47.0], [1.81, 5.61, 45.45], [0.61, 4.22, 42.33], [1.81, 5.61, 40.77], [0.61, 4.22, 39.21], [1.82, 5.62, 36.19], [0.62, 4.23, 34.65], [1.82, 5.62, 33.09], [-2.99, 0.06, 54.72], [-1.79, 1.45, 53.16], [-2.99, 0.07, 51.61], [-1.79, 1.45, 48.56], [-2.99, 0.06, 47.0], [-1.79, 1.45, 45.45], [-2.99, 0.06, 42.33], [-1.79, 1.45, 40.77], [-2.99, 0.06, 39.21], [-1.79, 1.45, 36.19], [-2.99, 0.07, 34.63], [-1.78, 1.45, 33.08]], "relaxed_positions_A": [[-2.1, 6.24, 6.72], [-4.2, 5.03, 8.04], [-2.11, 1.09, 8.24], [-4.21, 0.05, 9.88], [-2.1, 3.64, 9.88], [-2.1, 5.99, 11.64], [-4.2, 2.51, 11.55], [-2.1, 1.21, 13.33], [-4.2, 4.85, 13.33], [-4.2, 0.0, 15.04], [-2.1, 3.64, 15.04], [-4.2, 2.43, 16.76], [-2.1, 6.07, 16.76], [-2.1, 1.21, 18.48], [-4.2, 4.85, 18.48], [-2.1, 3.64, 20.19], [0.0, 0.0, 20.19], [-4.2, 2.43, 21.91], [-2.1, 6.07, 21.91], [-4.2, 4.85, 23.62], [-2.1, 1.21, 23.62], [-2.1, 3.72, 25.31], [-4.21, 7.21, 25.38], [-2.1, 6.07, 27.05], [-4.21, 2.35, 27.06], [-4.17, 4.76, 28.8], [-2.12, 1.24, 28.65], [-2.14, 3.44, 30.11], [2.11, 6.24, 6.72], [0.0, 5.03, 8.04], [-6.31, 1.09, 8.24], [-0.0, 0.05, 9.88], [-6.3, 3.64, 9.88], [2.1, 5.99, 11.64], [0.0, 2.51, 11.55], [-6.3, 1.21, 13.33], [0.0, 4.85, 13.33], [0.0, 0.0, 15.04], [2.1, 3.64, 15.04], [0.0, 2.43, 16.76], [2.1, 6.07, 16.76], [-6.3, 1.21, 18.48], [0.0, 4.85, 18.48], [2.1, 3.64, 20.19], [-4.2, 0.0, 20.19], [0.0, 2.43, 21.91], [2.1, 6.07, 21.91], [0.0, 4.85, 23.62], [-6.3, 1.21, 23.62], [2.09, 3.69, 25.28], [0.01, 7.22, 25.36], [2.1, 6.08, 27.02], [0.0, 2.36, 27.08], [-0.03, 4.73, 28.88], [-6.31, 1.31, 28.73], [-6.28, 3.55, 30.11], [0.02, 1.11, 54.8], [1.22, 2.49, 53.24], [0.02, 1.11, 51.69], [1.22, 2.49, 48.64], [0.02, 1.1, 47.08], [1.22, 2.49, 45.53], [0.02, 1.1, 42.41], [1.22, 2.49, 40.85], [0.02, 1.11, 39.29], [1.22, 2.49, 36.19], [0.01, 1.1, 34.64], [1.2, 2.48, 33.09], [-4.79, 5.27, 54.8], [-3.58, 6.65, 53.24], [-4.79, 5.27, 51.69], [-3.59, 6.65, 48.64], [-4.79, 5.26, 47.08], [-3.59, 6.65, 45.53], [-4.79, 5.26, 42.41], [-3.59, 6.65, 40.85], [-4.79, 5.27, 39.29], [-3.59, 6.65, 36.19], [-4.79, 5.27, 34.62], [-3.59, 6.66, 33.07], [-1.78, 6.31, 54.8], [-4.79, 0.41, 53.24], [-1.79, 6.31, 51.69], [-4.79, 0.41, 48.64], [-1.78, 6.3, 47.08], [-4.79, 0.41, 45.53], [-1.78, 6.3, 42.41], [-4.79, 0.41, 40.85], [-1.78, 6.31, 39.29], [-4.79, 0.42, 36.19], [-1.79, 6.32, 34.63], [-4.79, 0.42, 33.07], [-5.39, 2.15, 54.8], [-4.18, 3.53, 53.24], [-5.39, 2.15, 51.69], [-4.19, 3.53, 48.64], [-5.39, 2.14, 47.08], [-4.19, 3.53, 45.53], [-5.39, 2.14, 42.41], [-4.19, 3.53, 40.85], [-5.39, 2.15, 39.29], [-4.19, 3.54, 36.18], [-5.39, 2.15, 34.63], [-4.19, 3.54, 33.07], [-2.38, 3.19, 54.8], [-1.18, 4.57, 53.24], [-2.39, 3.19, 51.69], [-1.18, 4.57, 48.64], [-2.38, 3.18, 47.08], [-1.18, 4.57, 45.53], [-2.38, 3.18, 42.41], [-1.18, 4.57, 40.85], [-2.39, 3.19, 39.29], [-1.19, 4.58, 36.19], [-2.38, 3.19, 34.63], [-1.18, 4.59, 33.09], [0.62, 4.23, 54.8], [1.82, 5.61, 53.24], [0.62, 4.23, 51.69], [1.82, 5.61, 48.64], [0.62, 4.22, 47.08], [1.82, 5.61, 45.53], [0.62, 4.22, 42.41], [1.82, 5.61, 40.85], [0.62, 4.23, 39.29], [1.82, 5.62, 36.18], [0.62, 4.23, 34.63], [1.81, 5.62, 33.07], [-2.98, 0.07, 54.8], [-1.78, 1.45, 53.24], [-2.99, 0.07, 51.69], [-1.78, 1.45, 48.64], [-2.99, 0.06, 47.08], [-1.78, 1.45, 45.53], [-2.99, 0.06, 42.41], [-1.78, 1.45, 40.85], [-2.99, 0.07, 39.29], [-1.79, 1.46, 36.19], [-2.99, 0.07, 34.63], [-1.79, 1.46, 33.07]], "largest_force_eV_per_A": 0.012}, "notes_on_the_results": {"warnings": ["PbS's bare levels, and so the dipole, are those of its partly filled plane, and may be far from a real surface's. So may the line-up, where the crystals hardly bond.", "Spin–orbit coupling may close or invert PbS's gap, so its edges may be out by a few tenths of an eV.", "In r²SCAN's narrower gaps the two crystals' bands overlap, so charge that passes between them may make the offsets too small.", "The comparison with measurements had no search of the whole zone, and took every spin–orbit shift from r²SCAN, so it doesn't test how the edges of PbS are found here."]}, "run_times": ["structure search with the learned potential PET-MAD and D3 (140 atoms): 168 s on 16 vCPUs (Intel Xeon).", "r²SCAN+rVV10 potentials and edges of a bulk crystal in our DFT code, 2 runs (2 to 6 atoms): 5 s each on 16 vCPUs (AMD EPYC, Intel Xeon).", "HSE06 band edges of a bulk crystal in our DFT code, 2 runs (2 to 6 atoms): 6 to 8 s each on 16 vCPUs (AMD EPYC).", "r²SCAN+rVV10 relaxation of a slab in our DFT code, 3 runs (56 to 140 atoms): 36 to 265 s each on 16 vCPUs (AMD EPYC).", "r²SCAN+rVV10 single point of a slab in our DFT code, 3 runs (56 to 140 atoms): 51 to 376 s each on 16 vCPUs (AMD EPYC, Intel Xeon).", "HSE06 band edges of PbS, at listed points and over the zone, in our DFT code (2 atoms): 9 s on 16 vCPUs (AMD EPYC).", "HSE06 band edges of PbS over the zone, without and with spin–orbit coupling, each started from r²SCAN, in our DFT code (2 atoms): 54 s on 16 vCPUs (Intel Xeon).", "HSE06 band edges of MoS₂, at listed points and over the zone, in our DFT code (6 atoms): 10 s on 16 vCPUs (AMD EPYC)."]}